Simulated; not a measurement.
{"material": "amorphous Si₆₄Mg₂₄Al₁₂ oxide", "family": "silicate, aluminate and oxynitride glasses", "design": {"Al": 12, "Mg": 24, "Sr": 0, "La": 0, "Y": 0, "Sc": 0, "Ta": 0, "Ti": 0, "nitrogen": 0}, "nominal_atomic_percent": {"Si": 23.7, "Mg": 8.89, "Al": 4.44, "O": 62.96}, "method": "One small cell of this glass, which a learned potential quenched from the melt. r²SCAN in the DFT code relaxed the atoms without spin, in a cell whose volume the potential had set, and HSE06 was run on the result. A gap lies between a cell's highest filled and lowest empty levels at Γ, so tail and defect states count. The formation energy is from the elements' crystals and O₂ and N₂ molecules, with no correction. The quench is many orders of magnitude faster than any real melt's, and the glass has no hydrogen or pores, so a deposited film may be denser or lighter. This composition may crystallise or unmix when it is really melted.", "check_against_measurements": "None of these values has been checked against measurements.", "atoms_in_the_cell": {"Al": 4, "Mg": 7, "O": 51, "Si": 19}, "shows_crystalline_order": false, "formation_energy_ev_per_atom": -2.963, "r2scan_gap_ev": 4.701, "hse06_gap_ev": 5.818, "relaxation": {"converged": true, "steps": 10, "energy_change_ev": -0.08, "largest_force_left_ev_per_angstrom": 0.01}, "structure_from_the_learned_potential": {"cubic_cell_side_angstrom": 10.369, "positions_angstrom": {"Al": [[6.135, 5.623, 3.044], [9.526, 2.836, 4.456], [7.964, 0.501, 7.946], [2.055, 8.511, 0.72]], "Mg": [[6.934, 2.401, 5.595], [6.0, 3.202, 8.254], [7.86, 0.251, 0.391], [1.164, 3.967, 1.328], [4.168, 7.784, 2.637], [7.026, 0.532, 2.954], [6.354, 8.006, 5.31]], "O": [[6.447, 7.835, 7.21], [5.408, 3.507, 10.299], [8.192, 3.906, 4.851], [8.339, 7.202, 0.773], [6.824, 6.079, 4.655], [5.675, 1.798, 4.243], [3.862, 1.532, 0.906], [8.525, 1.363, 4.578], [10.279, 2.648, 0.481], [8.87, 1.197, 9.306], [0.105, 6.985, 3.652], [3.289, 1.041, 3.495], [6.898, 1.724, 7.402], [2.694, 3.774, 0.227], [6.359, 4.222, 6.602], [3.218, 8.044, 7.0], [1.4, 0.903, 1.674], [4.508, 8.06, 4.591], [7.331, 9.51, 4.525], [4.824, 9.469, 8.518], [1.786, 4.994, 3.069], [6.845, 1.773, 1.345], [8.554, 5.756, 6.774], [7.879, 3.556, 10.059], [1.913, 2.757, 7.619], [0.322, 8.374, 0.536], [9.993, 9.438, 4.494], [6.03, 7.118, 2.142], [4.111, 2.281, 8.68], [10.361, 7.538, 6.338], [9.831, 3.403, 8.309], [2.31, 7.237, 1.96], [2.636, 8.39, 9.504], [7.335, 9.642, 9.012], [8.9, 10.197, 6.694], [0.202, 5.863, 1.169], [0.768, 5.206, 7.19], [6.864, 9.403, 1.491], [2.564, 0.171, 7.927], [4.379, 5.557, 3.133], [1.957, 8.384, 4.774], [9.097, 0.579, 1.888], [2.954, 6.002, 5.259], [3.481, 3.471, 4.434], [6.824, 4.378, 2.072], [0.257, 3.029, 5.729], [3.793, 1.567, 6.101], [6.077, 7.615, 9.941], [3.244, 9.468, 1.689], [9.839, 6.694, 8.952], [10.352, 2.782, 2.918]], "Si": [[7.479, 5.057, 5.786], [4.11, 1.967, 4.547], [0.382, 8.078, 4.86], [8.684, 10.168, 5.116], [9.214, 2.728, 9.603], [3.069, 1.657, 7.538], [9.962, 6.323, 7.352], [3.184, 4.977, 4.013], [3.222, 7.622, 5.46], [3.893, 2.811, 10.274], [6.748, 3.296, 0.91], [6.865, 7.888, 0.982], [9.826, 7.079, 0.175], [0.617, 3.585, 7.166], [2.984, 0.669, 1.964], [10.298, 1.575, 1.813], [3.285, 9.093, 8.241], [1.064, 6.383, 2.507], [6.179, 8.553, 8.594]]}}, "structure_relaxed_by_dft": {"cubic_cell_side_angstrom": 10.369, "positions_angstrom": {"Al": [[6.153, 5.619, 3.039], [9.511, 2.808, 4.465], [7.969, 0.484, 7.961], [2.045, 8.529, 0.711]], "Mg": [[6.904, 2.395, 5.622], [6.075, 3.233, 8.286], [7.873, 0.235, 0.401], [1.171, 3.972, 1.29], [4.172, 7.792, 2.64], [7.002, 0.557, 2.979], [6.326, 7.997, 5.331]], "O": [[6.447, 7.827, 7.221], [5.412, 3.526, 10.328], [8.175, 3.879, 4.864], [8.331, 7.225, 0.759], [6.828, 6.076, 4.658], [5.655, 1.844, 4.23], [3.945, 1.536, 0.949], [8.494, 1.34, 4.558], [10.235, 2.688, 0.492], [8.883, 1.176, 9.323], [0.143, 6.971, 3.663], [3.277, 1.035, 3.515], [6.921, 1.729, 7.433], [2.704, 3.735, 0.222], [6.35, 4.223, 6.601], [3.226, 8.045, 6.998], [1.446, 0.995, 1.608], [4.491, 8.052, 4.584], [7.267, 9.518, 4.527], [4.835, 9.476, 8.503], [1.798, 4.984, 3.019], [6.91, 1.793, 1.36], [8.554, 5.741, 6.767], [7.856, 3.556, 9.998], [1.928, 2.769, 7.642], [0.317, 8.373, 0.54], [9.925, 9.396, 4.467], [6.025, 7.124, 2.147], [4.137, 2.268, 8.701], [10.362, 7.525, 6.342], [9.825, 3.385, 8.295], [2.32, 7.242, 1.949], [2.633, 8.403, 9.496], [7.343, 9.622, 9.035], [8.853, 10.16, 6.681], [0.208, 5.862, 1.163], [0.771, 5.193, 7.181], [6.847, 9.414, 1.505], [2.572, 0.18, 7.929], [4.398, 5.518, 3.139], [1.943, 8.442, 4.785], [9.167, 0.521, 1.852], [2.895, 6.032, 5.211], [3.428, 3.467, 4.454], [6.876, 4.396, 2.06], [0.249, 2.996, 5.742], [3.832, 1.585, 6.125], [6.048, 7.63, 9.953], [3.226, 9.488, 1.683], [9.839, 6.683, 8.948], [10.365, 2.749, 2.935]], "Si": [[7.469, 5.043, 5.783], [4.093, 1.976, 4.562], [0.375, 8.083, 4.868], [8.634, 10.149, 5.109], [9.204, 2.715, 9.59], [3.09, 1.665, 7.558], [9.96, 6.304, 7.346], [3.173, 4.974, 4.006], [3.196, 7.645, 5.45], [3.919, 2.797, 10.287], [6.776, 3.306, 0.902], [6.848, 7.901, 0.981], [9.82, 7.083, 0.166], [0.62, 3.573, 7.166], [3.002, 0.697, 1.964], [10.307, 1.581, 1.799], [3.296, 9.102, 8.237], [1.075, 6.383, 2.496], [6.182, 8.551, 8.596]]}}, "run_times": ["a learned potential's quench at 7 K/ps in LAMMPS, 4 melts to a run, 4 runs (400 to 402 atoms): 3,677 to 4,169 s each on 4 vCPUs (AMD EPYC).", "a learned potential's quench of 6 small cells in LAMMPS (81 atoms): 190 s on 4 vCPUs (AMD EPYC).", "r²SCAN relaxation, 6 runs (81 atoms): 25 to 100 s each on 16 vCPUs (Intel Xeon).", "r²SCAN single point, 6 runs (81 atoms): 9 to 18 s each on 16 vCPUs (Intel Xeon).", "HSE06 single point, 6 runs (81 atoms): 23 to 45 s each on 16 vCPUs (Intel Xeon)."]}